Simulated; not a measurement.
{"series": "Ordered monolayers: R = butyl; bare tetragonal W₂N(001), of the β-Mo₂N type, with an N-rich top layer; 3.64 molecules per nm²", "what_changes": "the head", "about": "These values are gathered from the members' own records, and the series may have further members that aren't given here. A pair of members is compared in the methods that have both. The methods disagree on it if two put it in opposite orders, each by more than any stated margin, and it's otherwise too close to tell if one is within that margin. Signs are counted likewise. A percentage is null where the mean size is within the margin. Agreement between methods doesn't show that they're right.", "quantities": [{"quantity": "the energy of the equation, per molecule, in eV", "methods_and_checks": ["Plane-wave PAW DFT in VASP 6.6.1, at 0 K with no vibrations. rev-vdW-DF2 relaxed the structures, and r²SCAN+rVV10, optB88-vdW and BEEF-vdW are single points on those. These calculations missed our marks against measured monolayers, as their changes of work function are off by 69 to 87%, mostly too negative, and their energies are unchecked. A second, harder search of 55 random layers found a packing over 0.1 eV lower for 3 of them, by up to 0.3 eV (16%). It moved their changes of work function, which depend strongly on the packing, by about 0.14 eV (12%) on average, and by up to 1.6 eV."], "members": [{"member": "R–COOH → RCOO* + ½ H₂", "rev-vdW-DF2": -2.91, "r²SCAN+rVV10": -3.19, "optB88-vdW": -3.11, "BEEF-vdW": -2.51}, {"member": "R–NH₂ → RNH₂*", "rev-vdW-DF2": -1.54, "r²SCAN+rVV10": -1.69, "optB88-vdW": -1.64, "BEEF-vdW": -1.03}, {"member": "R–PO(OH)₂ → RPO₃H* + ½ H₂", "rev-vdW-DF2": -3.49, "r²SCAN+rVV10": -3.84, "optB88-vdW": -3.69, "BEEF-vdW": -2.98}, {"member": "R–SH → RS* + ½ H₂", "rev-vdW-DF2": -2.13, "r²SCAN+rVV10": -2.27, "optB88-vdW": -2.23, "BEEF-vdW": -1.67}], "agreement": {"margin": 0.1, "all methods": {"on_each_member's_sign": {"agree": 4, "disagree": 0}, "on_each_pair's_order": {"agree": 6, "disagree": 0}}, "r²SCAN+rVV10 against rev-vdW-DF2": {"on_each_member's_sign": {"agree": 4, "disagree": 0}, "on_each_pair's_order": {"agree": 6, "disagree": 0}, "mean_difference": -0.23, "mean_absolute_difference_as_percent_of_the_mean_size": 9.1, "mean_absolute_difference_in_changes_between_members_as_percent_of_their_mean_size": 11.5}, "optB88-vdW against rev-vdW-DF2": {"on_each_member's_sign": {"agree": 4, "disagree": 0}, "on_each_pair's_order": {"agree": 6, "disagree": 0}, "mean_difference": -0.15, "mean_absolute_difference_as_percent_of_the_mean_size": 6.0, "mean_absolute_difference_in_changes_between_members_as_percent_of_their_mean_size": 6.0}, "BEEF-vdW against rev-vdW-DF2": {"on_each_member's_sign": {"agree": 4, "disagree": 0}, "on_each_pair's_order": {"agree": 6, "disagree": 0}, "mean_difference": 0.47, "mean_absolute_difference_as_percent_of_the_mean_size": 18.7, "mean_absolute_difference_in_changes_between_members_as_percent_of_their_mean_size": 5.7}}}, {"quantity": "the change of work function, in eV", "methods_and_checks": ["Plane-wave PAW DFT in VASP 6.6.1, at 0 K with no vibrations. rev-vdW-DF2 relaxed the structures, and r²SCAN+rVV10, optB88-vdW and BEEF-vdW are single points on those. These calculations missed our marks against measured monolayers, as their changes of work function are off by 69 to 87%, mostly too negative, and their energies are unchecked. A second, harder search of 55 random layers found a packing over 0.1 eV lower for 3 of them, by up to 0.3 eV (16%). It moved their changes of work function, which depend strongly on the packing, by about 0.14 eV (12%) on average, and by up to 1.6 eV."], "members": [{"member": "R–COOH → RCOO* + ½ H₂", "rev-vdW-DF2": -0.98, "r²SCAN+rVV10": -0.84, "optB88-vdW": -0.93, "BEEF-vdW": -0.86}, {"member": "R–NH₂ → RNH₂*", "rev-vdW-DF2": -2.1, "r²SCAN+rVV10": -2.05, "optB88-vdW": -2.1, "BEEF-vdW": -2.06}, {"member": "R–PO(OH)₂ → RPO₃H* + ½ H₂", "rev-vdW-DF2": -0.87, "r²SCAN+rVV10": -0.69, "optB88-vdW": -0.83, "BEEF-vdW": -0.75}, {"member": "R–SH → RS* + ½ H₂", "rev-vdW-DF2": -0.51, "r²SCAN+rVV10": -0.32, "optB88-vdW": -0.46, "BEEF-vdW": -0.39}], "agreement": {"margin": 0.3, "all methods": {"on_each_member's_sign": {"agree": 4, "disagree": 0}, "on_each_pair's_order": {"agree": 5, "disagree": 0, "too_close_to_tell": 1}}, "r²SCAN+rVV10 against rev-vdW-DF2": {"on_each_member's_sign": {"agree": 4, "disagree": 0}, "on_each_pair's_order": {"agree": 5, "disagree": 0, "too_close_to_tell": 1}, "mean_difference": 0.14, "mean_absolute_difference_as_percent_of_the_mean_size": 12.6, "mean_absolute_difference_in_changes_between_members_as_percent_of_their_mean_size": 9.4}, "optB88-vdW against rev-vdW-DF2": {"on_each_member's_sign": {"agree": 4, "disagree": 0}, "on_each_pair's_order": {"agree": 5, "disagree": 0, "too_close_to_tell": 1}, "mean_difference": 0.035, "mean_absolute_difference_as_percent_of_the_mean_size": 3.1, "mean_absolute_difference_in_changes_between_members_as_percent_of_their_mean_size": 3.3}, "BEEF-vdW against rev-vdW-DF2": {"on_each_member's_sign": {"agree": 4, "disagree": 0}, "on_each_pair's_order": {"agree": 5, "disagree": 0, "too_close_to_tell": 1}, "mean_difference": 0.1, "mean_absolute_difference_as_percent_of_the_mean_size": 9.0, "mean_absolute_difference_in_changes_between_members_as_percent_of_their_mean_size": 4.9}}}]}